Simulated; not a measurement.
{"formula": "PtZr6Cl15", "space_group": "Im-3m", "property": "a calculation that gave no result", "of": {"calculation": "magnetocrystalline anisotropy", "settings": {"functional": "r2SCAN", "self-consistent": false}}, "method": {"name": "magnetocrystalline anisotropy, for the crystal as relaxed in r²SCAN+rVV10", "program": "dft"}, "notes": ["The remaining notes are on the crystal's structure and ground state.", "Without a U, r²SCAN+rVV10 can turn an insulating oxide or halide with moments into a metal.", "r²SCAN+rVV10 can give a metal moments that are too large, or that the real one lacks, and can choose the wrong order."], "caution": "The crystal's structure or ground state is in some doubt; see the notes after the results.", "structure": {"cell": {"a": 10.317}, "sites": [["Pt", "2a", 0, 0, 0], ["Zr", "12e", 0.2503, 0, 0], ["Cl", "6b", 0, 0.5, 0.5], ["Cl", "24h", 0, 0.2484, 0.2484]], "relaxed_in": "r²SCAN+rVV10", "starting_structure": "a guess, made by putting other elements into another crystal's structure, and relaxing or resizing it with learned potentials"}, "ground_state": {"method": "r²SCAN+rVV10", "program": "dft", "energy_above_hull_meV_per_atom": 6, "magnetic_order": "ferromagnetic", "kind_of_order_is_decided_in_this_method": false}, "notes_on_the_results": {"notes": ["No orbital moments are given, since the spins' response to spin–orbit coupling could not be solved. By its cubic symmetry the crystal has no anisotropy of second order.", "The remaining notes are on the crystal's structure and ground state.", "The magnetic order is undecided, since the lowest states are too close to rank with confidence.", "The ground state's Fermi level lies about 0.1 eV above a gap of about 1.1 eV, with 1 electron between them for every 22 atoms."]}, "run_times": {"this_calculation": ["r²SCAN single point with force-theorem magnetic anisotropy, stopped by an error (22 atoms, 5×5×5 k-mesh, spin-polarised): 1.9 min on 16 vCPUs (Intel Xeon)."]}}